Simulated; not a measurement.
{"property": "nucleation of a metal on a surface: a small cluster, flat against heaped", "metal": "Al", "atoms": 6, "substrate": "bare GaAs(110)", "series": ["Al clusters on bare GaAs(110), by the number of atoms", "Clusters of 6 atoms on bare GaAs(110), by the metal", "Clusters of 6 Al atoms, by the substrate"], "slab": "The slab was cut from the bulk crystal, with 5 atomic layers and a bare, relaxed back. The lowest 2 are held. Its cell has 60 atoms.", "method": "Plane-wave PAW DFT, with a dipole correction, a 2×2 k-mesh shifted off Γ and 0.03 eV of Gaussian smearing, from which the energies are extrapolated to none. r²SCAN+rVV10 (cutoff 450 eV) chose the structures. PBEsol (420 eV) and rev-vdW-DF2 (420 eV) relaxed those again wherever they give a value, with no wider search. All are on r²SCAN+rVV10's lattice. HSE06+D3(BJ) (420 eV) gives single points on r²SCAN+rVV10's structures. In the DFT code each final energy had a search for lower electronic states with collinear spins, which doesn't try every magnetic order. There is no spin–orbit, zero-point or thermal term, and no vibrations were calculated. The free atom is in each method's lowest state, which needn't be the real atom's.", "search": "The learned potentials PET-MAD-S v1.6.0 and PET-OMat-S v1.0.0 (with D3) and a third one relaxed 530 random, grown and altered starts, and any that split or came within 4.3 Å of its periodic image was dropped. r²SCAN+rVV10 at 450 eV on a 1×1 k-mesh shifted off Γ began to relax 24 of their low structures, and went on with 3, of which 2 had the full settings. A potential also chose some of the relaxations' steps, but every structure here ends on DFT's own forces (at most 0.06 eV/Å, or 0.08 in the other relaxed methods).", "definitions": "A cluster is heaped if an atom sits on top of others, or stands over 1.2 Å above one and clearly further from the slab, so an upright one counts. Any other is called flat, and can be tilted, puckered or even three-dimensional. Either may be a saddle. One under which a bond of the slab has parted counts apart, as reacted. Reactions, alloying and defects weren't searched for. But for their difference, the energies are of the lower of flat and heaped, and a positive binding is a gain.", "known_errors": "This method missed our own marks against measurements. In r²SCAN+rVV10, dimers' binding on metals had a median error of 47% (0.09 eV; always guessing the measured median gives 34%), too strong in 6 of 14, with the right sign in 10 of 11 changes over 0.1 eV. Lone atoms' binding, nearly all on metals, had a median error of 26% (0.53 eV; always guessing the measured median gives 15%), too strong in 21 of 26, with the right sign in 48 of 62 changes over 0.1 eV. Whether the flat cluster of six is the lower gave the observed wetting in 50 of 59 pairs, and wrongly said 'wets' in 9 and 'does not wet' in 0, while guessing that metals alone are wetted gets 50. No nitride, silica or passivated face was among these. A search of twice the effort from another seed, on 25 random pairs of this sort, ended over 0.1 eV lower for 8 of 129 structures and as much higher for 1 (by at most 1.2 eV, or 11% of that one's binding against free atoms). It found 6 forms that the first hadn't, and missed 3. With a denser mesh (and a metal one layer thicker) or a wider sheet, the binding per atom of 12 clusters of four against free atoms moved by at most 0.09 eV (2%). Heaped less flat moved by at most 0.11 eV (10% of its mean size), but for one case whose new search missed the lowest heap, by 2.0 eV.", "doubts": ["Some of these results are doubtful; see the notes after them."], "note": "Its flat form's atoms differ in height by 1.4 Å, so that form isn't a level layer.", "energies_eV": {"heaped less flat, for the whole cluster (positive if flat is lower)": {"r²SCAN+rVV10": 0.56, "PBEsol": 0.39, "rev-vdW-DF2": 0.52, "HSE06+D3(BJ)": 0.57}, "binding per atom, against lone adatoms": {"r²SCAN+rVV10": 0.77, "PBEsol": 0.62, "rev-vdW-DF2": 0.65, "HSE06+D3(BJ)": 0.81}, "binding of the last atom, against a lone adatom": {"r²SCAN+rVV10": 1.11, "PBEsol": 0.95, "rev-vdW-DF2": 0.94}, "energy per atom over the bulk metal": {"r²SCAN+rVV10": 0.67, "PBEsol": 0.67, "rev-vdW-DF2": 0.53}, "binding per atom, against free atoms": {"r²SCAN+rVV10": 3.07, "PBEsol": 3.14, "rev-vdW-DF2": 2.81, "HSE06+D3(BJ)": 3.11}, "binding against two clusters, of 4 and 2 atoms": {"r²SCAN+rVV10": 1.34, "PBEsol": 1.11, "rev-vdW-DF2": 1.07, "HSE06+D3(BJ)": 1.39}, "binding against two clusters, of 3 and 3 atoms": {"r²SCAN+rVV10": 1.78, "PBEsol": 1.5, "rev-vdW-DF2": 1.37}}, "agreement_on_the_sign": {"heaped less flat, for the whole cluster (positive if flat is lower)": "all 4 methods agree", "binding per atom, against lone adatoms": "all 4 methods agree"}, "structures_in_r²SCAN+rVV10": {"surface_cell_ang": [[11.98, 0.0], [0.0, 11.3]], "flat": {"shape": "three-dimensional", "raised_atoms": 0, "distances_between_neighbours_ang": [2.51, 2.56, 2.56, 2.57, 2.62, 3.02], "each_atom's_nearest_in_the_slab_ang": ["As 2.74", "As 2.66, Ga 2.79", "As 2.49, Ga 2.68, Ga 2.86", "Ga 2.54, As 2.73", "Ga 2.55, As 2.56, As 2.76", "As 2.48, As 2.68, Ga 2.74"], "heights_over_the_clean_slab's_highest_atom_but_H_ang": [2.4, 1.61, 1.04, 1.68, 0.96, 1.18], "largest_move_of_a_slab_atom_but_H_ang": 1.2, "atoms'_Hirshfeld_moments_muB": [0.0, 0.0, 0.0, 0.0, 0.0, 0.0], "moment_of_the_cell_muB": 0.0, "highest_filled_and_lowest_empty_level_on_the_mesh_from_the_vacuum_eV": [-4.67, -3.64], "binding_within_the_cluster_lifted_off_and_frozen_eV": 9.06, "binding_of_that_frozen_cluster_to_the_slab_eV": 9.38, "distance_to_its_periodic_image_ang": 5.9, "atoms_from_its_middle_ang": ["Al -0.67 1.75 0.92", "Al 0.46 -2.76 0.13", "Al 2.96 -2.60 -0.44", "Al -1.10 -0.74 0.20", "Al 1.22 2.69 -0.52", "Al -2.87 1.65 -0.29"], "nearest_slab_atoms_ang": ["As -4.84 0.78 -1.52", "As 3.29 -4.72 -1.70", "Ga -2.82 -0.72 -1.67", "Ga 1.34 4.99 -1.61", "As 2.92 1.08 -1.55", "As -0.49 -4.61 -1.53", "Ga 4.69 -0.74 -1.31", "As -0.69 1.12 -1.75", "Ga 1.17 -0.74 -1.65"]}, "heaped": {"shape": "three-dimensional", "raised_atoms": 1, "distances_between_neighbours_ang": [2.57, 2.57, 2.58, 2.63, 2.69, 2.78, 2.87, 3.06, 3.07], "each_atom's_nearest_in_the_slab_ang": ["As 2.59, Ga 2.73, As 2.76", "As 2.66", "Ga 2.52, Ga 2.52, As 2.67", "As 2.55, As 2.64, Ga 2.74", "As 2.49, Ga 2.65, Ga 2.76", "Ga 3.18"], "heights_over_the_clean_slab's_highest_atom_but_H_ang": [1.02, 2.37, 1.57, 0.86, 1.42, 2.87], "largest_move_of_a_slab_atom_but_H_ang": 0.81, "bader_charge_e": 3.85, "atoms'_Hirshfeld_moments_muB": [0.0, 0.0, 0.0, 0.0, 0.0, 0.0], "moment_of_the_cell_muB": 0.0, "highest_filled_and_lowest_empty_level_on_the_mesh_from_the_vacuum_eV": [-4.72, -3.73], "binding_within_the_cluster_lifted_off_and_frozen_eV": 10.75, "binding_of_that_frozen_cluster_to_the_slab_eV": 7.12, "distance_to_its_periodic_image_ang": 6.1, "atoms_from_its_middle_ang": ["Al -2.39 0.10 -0.67", "Al -0.34 -0.66 0.69", "Al -0.26 -3.16 -0.11", "Al 1.78 0.02 -0.82", "Al -0.44 2.05 -0.27", "Al 1.65 1.64 1.18"], "nearest_slab_atoms_ang": ["As -0.33 4.02 -1.78", "Ga 1.56 -3.28 -1.85", "Ga -2.15 -3.24 -1.79", "As 3.46 -1.61 -1.83", "As -4.03 -1.55 -1.81", "As -0.29 -1.18 -1.92", "Ga -2.43 2.51 -1.96", "Ga 1.76 2.56 -1.86", "As 1.72 1.22 -3.97"]}}, "states_in_HSE06+D3(BJ)": {"flat": {"moment_of_the_cell_muB": 0.0, "highest_filled_and_lowest_empty_level_on_the_mesh_from_the_vacuum_eV": [-4.74, -3.46]}, "heaped": {"moment_of_the_cell_muB": 0.0, "highest_filled_and_lowest_empty_level_on_the_mesh_from_the_vacuum_eV": [-4.81, -3.54]}, "clean slab": {"band_edges_from_the_vacuum_on_a_2x2_mesh_through_Gamma_eV": [-5.33, -4.0]}, "D3's_part_of_heaped_less_flat_which_can_jump_with_coordination_eV": 0.04}, "lone_adatom": {"binding_against_the_free_atom_eV": {"r²SCAN+rVV10": 2.3, "PBEsol": 2.52, "rev-vdW-DF2": 2.16, "HSE06+D3(BJ)": 2.3}, "in_r²SCAN+rVV10": {"each_atom's_nearest_in_the_slab_ang": ["Ga 2.63, As 2.80, As 2.81"], "heights_over_the_clean_slab's_highest_atom_but_H_ang": [1.06], "largest_move_of_a_slab_atom_but_H_ang": 0.63, "bader_charge_e": 0.79, "atoms'_Hirshfeld_moments_muB": [0.4], "moment_of_the_cell_muB": 1.0, "highest_filled_and_lowest_empty_level_on_the_mesh_from_the_vacuum_eV": [-4.47, -3.78]}}, "free_atom's_unpaired_electrons": {"r²SCAN+rVV10": 1.0, "PBEsol": 1.0, "rev-vdW-DF2": 1.0, "HSE06+D3(BJ)": 1.0}, "bulk_metal_cohesive_energy_eV": {"r²SCAN+rVV10": 3.74, "PBEsol": 3.81, "rev-vdW-DF2": 3.35}, "clean_slab_in_r²SCAN+rVV10": {"band_edges_from_the_vacuum_on_a_2x2_mesh_through_Gamma_eV": [-5.17, -4.16]}, "other_runs": "Those of the lone adatom, the clean slab and the other references are in this pair's record of two atoms, and each smaller cluster's in its own.", "notes_on_the_results": {"doubts": ["The program questioned the state or energy of the flat cluster of 5 in rev-vdW-DF2 (unconfirmed_state)."]}, "run_times": ["relaxations with a learned potential, and not DFT, 5 runs (66 atoms): 1 to 19 s each on one shared H100.", "search for a cluster's structures on the learned potential PET-MAD-S v1.6.0 (66 atoms): 433 s on 8 vCPUs (AMD EPYC).", "search for a cluster's structures on the learned potential PET-OMat-S v1.0.0 (66 atoms): 299 s on 8 vCPUs (AMD EPYC).", "r²SCAN+rVV10 points of a first look at a cluster, in the DFT code, 8 runs (66 atoms): 95 to 335 s each on 8 vCPUs (AMD EPYC, AMD EPYC 9755, Intel Xeon).", "r²SCAN+rVV10 points of a first look at a cluster (first steps chosen on PET-MAD-S v1.6.0, corrected to them), in the DFT code, 9 runs (66 atoms): 134 to 335 s each on 8 vCPUs (AMD EPYC, AMD EPYC 9755, Intel Xeon).", "r²SCAN+rVV10 points of a first look at a cluster (first steps chosen on PET-OMat-S v1.0.0, corrected to them), in the DFT code, 7 runs (66 atoms): 102 to 399 s each on 8 vCPUs (AMD EPYC, AMD EPYC 9755, Intel Xeon).", "r²SCAN+rVV10 points that relax a cluster (first steps chosen on PET-OMat-S v1.0.0, corrected to them), in the DFT code, 2 runs (66 atoms): 75 to 112 s each on 8 vCPUs (AMD EPYC, Intel Xeon).", "r²SCAN+rVV10 points that relax a cluster (first steps chosen on PET-MAD-S v1.6.0, corrected to them), in the DFT code (66 atoms): 88 s on 8 vCPUs (AMD EPYC 9755).", "r²SCAN+rVV10 points that relax a cluster, with the search for lower states (first steps chosen on PET-OMat-S v1.0.0, corrected to them), in the DFT code (66 atoms): 582 s on 16 vCPUs (Intel Xeon).", "r²SCAN+rVV10 points that relax a cluster, with the search for lower states (first steps chosen on PET-MAD-S v1.6.0, corrected to them), in the DFT code (66 atoms): 557 s on 16 vCPUs (Intel Xeon).", "PBEsol points that relax a cluster, with the search for lower states (first steps chosen on PET-OMat-S v1.0.0, corrected to them), in the DFT code (66 atoms): 159 s on 16 vCPUs (Intel Xeon 6975P-C).", "rev-vdW-DF2 points that relax a cluster, with the search for lower states (first steps chosen on PET-OMat-S v1.0.0, corrected to them), in the DFT code (66 atoms): 276 s on 16 vCPUs (Intel Xeon).", "HSE06+D3(BJ) single point of a cluster on its slab, with the search for lower states, in the DFT code, 2 runs (66 atoms): 969 to 1,236 s each on 32 vCPUs (AMD EPYC).", "r²SCAN+rVV10 single points of a cluster lifted off its slab, with the search for lower states, in the DFT code, 2 runs (6 atoms): 460 to 485 s each on 8 vCPUs (AMD EPYC 9755).", "PBEsol points that relax a cluster, with the search for lower states (first steps chosen on PET-MAD-S v1.6.0, corrected to them), in the DFT code (66 atoms): 258 s on 16 vCPUs (Intel Xeon).", "rev-vdW-DF2 points that relax a cluster, with the search for lower states (first steps chosen on PET-MAD-S v1.6.0, corrected to them), in the DFT code (66 atoms): 239 s on 16 vCPUs (Intel Xeon)."]}